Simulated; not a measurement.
{"formula": "HfTa(AsO4)3", "space_group": "R3c", "property": "orbital make-up of the electronic states", "method": {"name": "r²SCAN, with Löwdin's projections of the states", "program": "our DFT code", "known_error": "In our tests on 61 crystals, our DFT code and VASP agreed within 0.05 eV on a centre and 1 point on a share nine times in ten, but another choice of orbitals often changes a share by 10 to 60% of itself, and typically moves a centre by 0.1 eV, or by 0.3 for an early metal's d and 0.7 for a metal's p."}, "notes": ["Our DFT code projects the states on free atoms' orbitals, made orthogonal by Löwdin's method, and our own script averages over energy, so counts and shares are approximate.", "A shell's centre is the mean energy of the middle 80% of its filled states, over all its element's atoms, and its marks are the means around their 10% and 90% points. Its count includes its share of the bonds, so a formally empty shell has one too.", "What a shell has below the lowest energy that is counted, as in the 2s bands of N, O and F, is left out, so its count can be short.", "Energies are from the valence-band top, and states are counted down to −12 eV, or −17 for As 4s. A shell may have gaps between its marks, so its centre is a mean and needn't be a level. Weight in a distant band can pull a mark far out, and the centre too.", "The shares of the highest filled and the lowest empty state are means over any states that are degenerate with them. Those within 0.3 eV can differ, since a flatter band nearby can outweigh that state.", "The rest of the states lies in shells that aren't named, such as most elements' outer s, or in no orbital, as between the atoms. Most metals' empty p shells aren't projected on, so their neighbours' counts and shares take in part of that weight.", "These states are calculated without spin–orbit coupling, which would split Hf 5d and Ta 5d.", "The remaining notes are on the crystal's structure and ground state.", "In a wide-gap oxide of Ti, V, Nb, Ta, Mo or W, the gap in r²SCAN is typically 0 to 15% below the measured edge of absorption, by our tests."], "values": {"filled_shells": {"Hf 5d": {"electrons_per_atom": 1.7, "centre_eV": -3.21, "lower_mark_eV": -6.7, "upper_mark_eV": -1.4}, "Ta 5d": {"electrons_per_atom": 2.3, "centre_eV": -3.99, "lower_mark_eV": -7.5, "upper_mark_eV": -2.1}, "As 4s": {"electrons_per_atom": 0.5, "centre_eV": -8.6, "lower_mark_eV": -9.1, "upper_mark_eV": -7.4}, "As 4p": {"electrons_per_atom": 1.1, "centre_eV": -4.7, "lower_mark_eV": -5.9, "upper_mark_eV": -1.9}, "O 2p": {"electrons_per_atom": 5.0, "centre_eV": -2.25, "lower_mark_eV": -6.0, "upper_mark_eV": -0.4}}, "shares_within_0.3_eV_of_the_valence_band_top_percent": {"O 2p": 98, "the rest": 1}, "shares_within_0.3_eV_of_the_conduction_band_bottom_percent": {"Ta 5d": 62, "O 2p": 19, "As 4p": 6, "As 4s": 4, "Hf 5d": 2, "the rest": 7}, "shares_of_the_highest_filled_state_percent": {"O 2p": 98, "the rest": 1}, "shares_of_the_lowest_empty_state_percent": {"Ta 5d": 57, "O 2p": 17, "As 4s": 8, "As 4p": 6, "Hf 5d": 2, "the rest": 11}}, "structure": {"cell": {"a": 9.027, "c": 23.809}, "sites": [["Hf", "6a", 0, 0, 0.0026], ["Ta", "6a", 0, 0, 0.2151], ["As", "18b", 0.0588, 0.3837, 0.2764], ["O", "18b", 0.0431, 0.2002, 0.5542], ["O", "18b", 0.0507, 0.196, 0.2624], ["O", "18b", 0.152, 0.469, 0.6232], ["O", "18b", 0.1899, 0.4666, 0.3326]], "relaxed_in": "r²SCAN", "starting_structure": "a guess, made by putting other elements into another crystal's structure, and relaxing or resizing it with learned potentials"}, "ground_state": {"method": "r²SCAN", "program": "our DFT code", "energy_above_hull_meV_per_atom": 0, "magnetic_order": "none"}, "run_times": {"this_property": ["Our DFT code, r²SCAN single point with density of states (34 atoms, 4×4×4 k-mesh, 8×8×8 k-mesh for the density of states): 1.9 min on 16 vCPUs (AMD EPYC)."]}}